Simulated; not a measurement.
{"step": "RhO(EtCp)* → Rh(EtCp)* + O*", "abbreviations": {"EtCp": "ethylcyclopentadienyl, C7H9"}, "face": "Rh(211)", "method": "r²SCAN+rVV10 single points in two plane-wave PAW programs, our DFT code and VASP 6.6.1 (at 600 eV, mostly on its GW or hard potentials, with real-space projectors and from a rough start in RPBE), on a saddle and the minima on its two sides, as rev-vdW-DF2 made them from a learned potential's path. They share the slab of 72 atoms, the k-mesh and the smearing. Both values are without spin, so that they can be compared. rev-vdW-DF2 found no moment at the saddle, though r²SCAN may have a lower, magnetic state. The minima needn't be the lowest states of the reactants and products, and a star marks what is adsorbed. This tests the programs, and says nothing of the functional's own error.", "bonded": {"before": "Rh to 5 Rh; C to 1 Rh (×4); O to 2 Rh", "top": "Rh to 5 Rh; C to 1 Rh (×4); O to 2 Rh", "after": "Rh to 5 Rh; C to 1 Rh (×4); O to 3 Rh"}, "top_above_the_minimum_before_it_eV": {"our DFT code": 0.08, "VASP": 0.081, "difference": "0.001 eV, of values near zero"}, "top_above_the_minimum_after_it_eV": {"our DFT code": 0.141, "VASP": 0.141, "difference": "0.000 eV, 0.0% of their mean size"}, "run_times": ["r²SCAN+rVV10 single point on a slab in our DFT code, with a search for lower electronic states, 3 runs (90 atoms): 325 to 660 s each on 16 vCPUs (Intel Xeon)."]}